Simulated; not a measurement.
{"series": "Selective deposition: Mo(C₆H₆)₂ [bis(benzene)molybdenum] on a layer of SiMe₃(NMe₂) [(dimethylamino)trimethylsilane] on each surface", "what_changes": "the surface", "about": "These values are gathered from the members' own records, and the series may have further members that aren't given here. A pair of members is compared in the methods that have both. The methods disagree on it if two put it in opposite orders, each by more than any stated margin, and it's otherwise too close to tell if one is within that margin. Signs are counted likewise. A percentage is null where the mean size is within the margin. Agreement between methods doesn't show that they're right.", "quantities": [{"quantity": "the whole precursor's adsorption energy on the full layer, in eV", "methods_and_checks": ["Plane-wave PAW DFT on slabs in the DFT code. Learned potentials proposed the structures, r²SCAN+rVV10 converged them, and any other method is a single point on those. Energies have no zero-point terms. Each member has the fastest of its searched reactions, by transition-state theory at 250 °C and 10 Pa, so the sort can change along the series. A product can fall back until its by-product leaves, or until a further step uses it up, which is assumed to take a second. An H atom that splits off an arriving molecule on a metal is assumed not to return. The layer is one packing in a small periodic cell, on an ideal slab, and a missing molecule repeats in every cell. A real layer has a range of gaps, and boundaries and dirt, and can spread aside to make room. A co-reactant can also change it, as by hydrolysing a silane's remaining ligands. So these numbers don't say whether a real film grows. No barrier in a layer has been checked against a measurement. Forty cases on layers were searched again, from another seed and with twice the effort. In r²SCAN+rVV10, 76 bound states moved by 0.06 eV on average (5% of the binding), and three were lower by 0.2 to 0.9 eV. 126 reactions' tops moved by 0.15 eV (13% of their mean distance from the gas's level): 12 were lower by 0.2 to 1.3 eV, and 14 higher by 0.2 to 1.0. So the fastest rate at 250 °C moved over a hundredfold on 17 of 75 faces. Both searches share their potentials and their rules for sites, and can miss the same path. These are calculated steps on ideal slabs, and no forecast of whether or where a film grows, even where the methods agree. A rule that we built on such steps called 22 of 50 published cases of selective deposition rightly (44%), where always saying “no selectivity” gets 25."], "members": [{"member": "amorphous SiO₂ with 4.1 OH per nm²", "r²SCAN+rVV10": -0.6, "rev-vdW-DF2": -0.52, "optB88-vdW": -0.81, "HSE06-D3(BJ)": -0.65, "ωB97M-V": -0.72}, {"member": "bare Mo(110)", "r²SCAN+rVV10": -0.65, "rev-vdW-DF2": -0.56, "optB88-vdW": -0.77}, {"member": "bare W(110)", "note": "It binds more strongly beyond a barrier to its entry. ", "r²SCAN+rVV10": -0.53, "rev-vdW-DF2": -0.45, "optB88-vdW": -0.67}]}, {"quantity": "the energy of the fastest reaction's top on the full layer, from the reactants, in eV", "methods_and_checks": ["Plane-wave PAW DFT on slabs in the DFT code. Learned potentials proposed the structures, r²SCAN+rVV10 converged them, and any other method is a single point on those. Energies have no zero-point terms. Each member has the fastest of its searched reactions, by transition-state theory at 250 °C and 10 Pa, so the sort can change along the series. A product can fall back until its by-product leaves, or until a further step uses it up, which is assumed to take a second. An H atom that splits off an arriving molecule on a metal is assumed not to return. The layer is one packing in a small periodic cell, on an ideal slab, and a missing molecule repeats in every cell. A real layer has a range of gaps, and boundaries and dirt, and can spread aside to make room. A co-reactant can also change it, as by hydrolysing a silane's remaining ligands. So these numbers don't say whether a real film grows. No barrier in a layer has been checked against a measurement. Forty cases on layers were searched again, from another seed and with twice the effort. In r²SCAN+rVV10, 76 bound states moved by 0.06 eV on average (5% of the binding), and three were lower by 0.2 to 0.9 eV. 126 reactions' tops moved by 0.15 eV (13% of their mean distance from the gas's level): 12 were lower by 0.2 to 1.3 eV, and 14 higher by 0.2 to 1.0. So the fastest rate at 250 °C moved over a hundredfold on 17 of 75 faces. Both searches share their potentials and their rules for sites, and can miss the same path. These are calculated steps on ideal slabs, and no forecast of whether or where a film grows, even where the methods agree. A rule that we built on such steps called 22 of 50 published cases of selective deposition rightly (44%), where always saying “no selectivity” gets 25."], "members": [{"member": "amorphous SiO₂ with 4.1 OH per nm²", "note": "O–H* + Mo(C₆H₆)₂ → O–Mo(C₆H₆)(C₆H₆·H)*.", "r²SCAN+rVV10": 2.79, "rev-vdW-DF2": 2.95, "optB88-vdW": 2.56, "HSE06-D3(BJ)": 3.01, "ωB97M-V": 2.93}, {"member": "bare Mo(110)", "note": "Mo(C₆H₆)₂ → C₁₂H₁₁Mo* + H*, by C–H scission. Somewhere on its path inhibitors have moved across the face, with no barrier calculated for that.", "r²SCAN+rVV10": 0.38, "rev-vdW-DF2": 0.6, "optB88-vdW": 0.54}, {"member": "bare W(110)", "note": "Mo(C₆H₆)₂ → C₁₂H₁₁Mo* + H*, by C–H scission. Its top is a constrained structure, and no saddle. Somewhere on its path inhibitors have moved across the face, with no barrier calculated for that.", "r²SCAN+rVV10": 0.41, "rev-vdW-DF2": 0.51, "optB88-vdW": 0.14}]}, {"quantity": "the whole precursor's adsorption energy on the layer with one molecule missing, in eV", "methods_and_checks": ["Plane-wave PAW DFT on slabs in the DFT code. Learned potentials proposed the structures, r²SCAN+rVV10 converged them, and any other method is a single point on those. Energies have no zero-point terms. Each member has the fastest of its searched reactions, by transition-state theory at 250 °C and 10 Pa, so the sort can change along the series. A product can fall back until its by-product leaves, or until a further step uses it up, which is assumed to take a second. An H atom that splits off an arriving molecule on a metal is assumed not to return. The layer is one packing in a small periodic cell, on an ideal slab, and a missing molecule repeats in every cell. A real layer has a range of gaps, and boundaries and dirt, and can spread aside to make room. A co-reactant can also change it, as by hydrolysing a silane's remaining ligands. So these numbers don't say whether a real film grows. No barrier in a layer has been checked against a measurement. Forty cases on layers were searched again, from another seed and with twice the effort. In r²SCAN+rVV10, 76 bound states moved by 0.06 eV on average (5% of the binding), and three were lower by 0.2 to 0.9 eV. 126 reactions' tops moved by 0.15 eV (13% of their mean distance from the gas's level): 12 were lower by 0.2 to 1.3 eV, and 14 higher by 0.2 to 1.0. So the fastest rate at 250 °C moved over a hundredfold on 17 of 75 faces. Both searches share their potentials and their rules for sites, and can miss the same path. These are calculated steps on ideal slabs, and no forecast of whether or where a film grows, even where the methods agree. A rule that we built on such steps called 22 of 50 published cases of selective deposition rightly (44%), where always saying “no selectivity” gets 25."], "members": [{"member": "amorphous SiO₂ with 4.1 OH per nm²", "r²SCAN+rVV10": -0.71, "rev-vdW-DF2": -0.64, "optB88-vdW": -0.94, "HSE06-D3(BJ)": -0.79, "ωB97M-V": -0.8}, {"member": "bare Mo(110)", "r²SCAN+rVV10": -3.09, "rev-vdW-DF2": -2.76, "optB88-vdW": -2.75}, {"member": "bare W(110)", "r²SCAN+rVV10": -3.51, "rev-vdW-DF2": -2.99, "optB88-vdW": -2.75}]}, {"quantity": "the energy of the fastest reaction's top on the layer with one molecule missing, from the reactants, in eV", "methods_and_checks": ["Plane-wave PAW DFT on slabs in the DFT code. Learned potentials proposed the structures, r²SCAN+rVV10 converged them, and any other method is a single point on those. Energies have no zero-point terms. Each member has the fastest of its searched reactions, by transition-state theory at 250 °C and 10 Pa, so the sort can change along the series. A product can fall back until its by-product leaves, or until a further step uses it up, which is assumed to take a second. An H atom that splits off an arriving molecule on a metal is assumed not to return. The layer is one packing in a small periodic cell, on an ideal slab, and a missing molecule repeats in every cell. A real layer has a range of gaps, and boundaries and dirt, and can spread aside to make room. A co-reactant can also change it, as by hydrolysing a silane's remaining ligands. So these numbers don't say whether a real film grows. No barrier in a layer has been checked against a measurement. Forty cases on layers were searched again, from another seed and with twice the effort. In r²SCAN+rVV10, 76 bound states moved by 0.06 eV on average (5% of the binding), and three were lower by 0.2 to 0.9 eV. 126 reactions' tops moved by 0.15 eV (13% of their mean distance from the gas's level): 12 were lower by 0.2 to 1.3 eV, and 14 higher by 0.2 to 1.0. So the fastest rate at 250 °C moved over a hundredfold on 17 of 75 faces. Both searches share their potentials and their rules for sites, and can miss the same path. These are calculated steps on ideal slabs, and no forecast of whether or where a film grows, even where the methods agree. A rule that we built on such steps called 22 of 50 published cases of selective deposition rightly (44%), where always saying “no selectivity” gets 25."], "members": [{"member": "amorphous SiO₂ with 4.1 OH per nm²", "note": "O–H* + Mo(C₆H₆)₂ → O–Mo(C₆H₆)(C₆H₆·H)*.", "r²SCAN+rVV10": 1.48, "rev-vdW-DF2": 1.58, "optB88-vdW": 1.17, "HSE06-D3(BJ)": 1.59, "ωB97M-V": 1.8}, {"member": "bare Mo(110)", "note": "Mo(C₆H₆)₂ → C₁₂H₁₁Mo* + H*, by C–H scission.", "r²SCAN+rVV10": -2.97, "rev-vdW-DF2": -2.65, "optB88-vdW": -2.6}, {"member": "bare W(110)", "note": "Mo(C₆H₆)₂ → C₁₂H₁₁Mo* + H*, by C–H scission.", "r²SCAN+rVV10": -3.44, "rev-vdW-DF2": -2.92, "optB88-vdW": -2.66}]}]}